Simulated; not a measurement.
{"material": "Im-3m V(110) on R-3m Ca₂Pt₃O₈(0001)", "family": "metals on semiconductors and insulators", "design": {"substrate": "Ca2Pt3O8", "film": "V", "fit": 1}, "method": "One abrupt interface between two stoichiometric slabs in vacuum, at 0 K, with the film strained to the substrate. Indices are on the axes of each space group's standard setting. Each crystal was relaxed beforehand in r²SCAN+rVV10 in VASP. The learned potential PET-MAD ranked its faces and endings, and with D3 chose the arrangement, and but for magnetic metals and some other magnets set the film's thinning and inner displacements and each slab's far face, which DFT holds as they are. r²SCAN+rVV10 in our DFT code (PAW, 480 eV, dipole correction) relaxed up to 6 Å on each side of the interface, and the same atoms of each slab alone, for up to three pairs of endings. The values are those of the pair with the highest work of separation less the cost of its two cuts, which is the potential's less what the bare slabs gain in DFT. Band edges are those of the unstrained bulk crystals in HSE06, plus any spin–orbit shift from r²SCAN in VASP, lined up by the atoms' potentials in each slab's middle, and followed to the interface along any field there.", "check_against_measurements": {"summary": "The barriers were compared with published measurements on 249 pairs, whatever face was measured and with a pair's two barriers related by its measured gap, and were 0.45 eV off for electrons and 0.53 for holes (root mean square), with the largest misses on wide gaps. Their differences between two substrates under one metal beat predicting none, though for electrons only narrowly without the gaps of over 5 eV, but those between two metals on one substrate didn't: they were 0.44 eV off against 0.38, though 70% of those measured at 0.2 eV or more had the right sign. The works were compared with those of 62 pairs, mostly from liquid drops on ceramics or glass and then raised by 28% (the median by which the solid metals' calculated surface energies exceed their liquids' measured surface tensions), and were 0.76 J/m² too high on average, most of all on nitrides, SiC and diamond, and their differences were worse than predicting none (1.04 against 0.54 J/m²). The dipole is unchecked. Where two metals' barriers were calculated to differ by 0.65 eV or more, the measured difference was typically a third of that, so a ranking of metals is the calculation's, and may not hold in real contacts. The 25 electron barriers that were calculated at 0.6 eV or less, with 1.5 eV or more for holes, were 0.5 eV too low on average. About a fifth of the library was added after this comparison: most of its magnets, ordered alloys and semimetals, every crystal of over 24 atoms, and those with Pr, Nd or a noble gas. Eleven electron barriers with those metals, seven of them Cr's, were then 0.77 eV off, or 0.43 without Cr on BN, which was 2.2 eV too low. Three more were stopped unfinished.", "properties": {"electron barrier": {"bar": "missed, with an error in a change of substrate of 0.63 eV, against a bar of 0.40 and 1.31 for predicting no change", "least_change_taken_as_resolved": "0.65 eV"}, "hole barrier": {"bar": "missed, with an error in a change of substrate of 0.80 eV, against a bar of 0.40 and 1.71 for predicting no change", "least_change_taken_as_resolved": "0.8 eV"}}, "failed": {"a barrier's change between two metals on one substrate": "an error of 0.44 eV, against a bar of 0.40 and 0.38 for predicting no change", "work of separation": "an error in a change of 1.04 J/m², against a bar of 0.45 and 0.54 for predicting no change"}}, "known_limit": "Against measurements of liquid metals on crystals with a gap, this method's works of separation did worse than predicting no change. They are those of ideal, clean faces, and can be many times the measured ones, above all on diamond, SiC and nitrides. Our DFT code often warns that a k-mesh, which is shifted off Γ, lacks the crystal's symmetry. For 107 bulk crystals with that warning, the HSE06 gaps were within 0.1 eV of VASP's. Its effect on the slabs is untested.", "warnings": ["V is taken to have no magnetic order, and so has no spin here, whether or not r²SCAN would give it a moment.", "Nothing tests how far the two crystals would react in time, or whether this interface could be grown. Other faces, endings or oxygen contents can give very different values."], "caution": "Some of these results are doubtful; see the notes after them.", "substrate": {"formula": "Ca2Pt3O8", "space_group": "R-3m", "lattice_lengths_A": [6.228, 6.228, 15.309], "face": "(0001)", "cells_in_the_ending": 1, "outer_planes_before_relaxing": "Ca, O₄ at 1.2 Å, Pt₃ at 2.2 Å", "on_the_relaxed_bare_face": "each element's outermost atom lies at a depth of 0.0 Å for Ca, 0.8 Å for O and 1.8 Å for Pt", "hse06_gap_eV": 2.96, "r2scan_rvv10_gap_without_spin_orbit_coupling_eV": 1.42, "spin_orbit_coupling_included": true, "bare_ionisation_energy_eV": 5.61, "bare_electron_affinity_eV": 2.65}, "film": {"formula": "V", "space_group": "Im-3m", "lattice_lengths_A": [2.979, 2.979, 2.979], "face": "(110)", "cells_in_the_ending": 1, "outer_planes_before_relaxing": "V, V at 2.1 Å", "note": "The lattice lengths are the unstrained crystal's, and the bare levels the strained film's.", "bare_work_function_eV": 5.03}, "fit": "11 cells of V(110) on 2 of Ca₂Pt₃O₈(0001), with [3-3-1] along [1-210], in 67.2 Å² and 196 atoms; the film is strained by +1.9% and −4.5% in the plane and +2.3% along its normal", "values": {"electron_barrier_eV": 1.04, "hole_barrier_eV": 1.92, "work_of_separation_J_per_m2": 6.84, "shortest_distance_across_A": 1.75, "interface_dipole_eV": 1.35}, "standard_errors": {}, "definitions": {"electron_barrier_eV": "The substrate's conduction edge less the Fermi level.", "hole_barrier_eV": "The Fermi level less the substrate's valence edge.", "work_of_separation_J_per_m2": "The energy to part the interface into two relaxed slabs, with the film still strained.", "shortest_distance_across_A": "The shortest distance between an atom of the substrate and one of the film.", "interface_dipole_eV": "How far joining raises the film's levels against the substrate's, from where a common vacuum level puts them."}, "search": ["the learned potential PET-MAD, with D3's dispersion, relaxed 32 placings, and has a work of separation of 6.58 J/m² for this one", "Ca₂Pt₃O₈ ends, before relaxing and in one cell of its face, in Ca, O₄ at 1.2 Å, Pt₃ at 2.2 Å"], "other_endings": [], "bonding": "shortest distance across 1.75 Å (V–O, the film's atom first); contacts within 1.17 times their covalent radii and 0.7 Å of both atoms' shortest: V–O 46.2 per nm² at 1.75–2.44 Å, V–Pt 1.5 per nm² at 2.36 Å", "structure": {"cell_A": [[6.228, 0.0, 0.0], [0.0, 10.786, 0.0], [0.0, 0.0, 50.4]], "symbols": "Ca O O O O Pt Pt Pt O O O O Ca Ca O O O O Pt Pt Pt O O O O Ca Ca O O O O Pt Pt Pt O O O O Ca Ca O O O O Pt Pt Pt O O O O Ca Ca O O O O Pt Pt Pt O O O O Ca Ca O O O O Pt Pt Pt O O O O Ca Ca O O O O Pt Pt Pt O O O O Ca Ca O O O O Pt Pt Pt O O O O Ca Ca O O O O Pt Pt Pt O O O O Ca Ca O O O O Pt Pt Pt O O O O Ca V V V V V V V V V V V V V V V V V V V V V V V V V V V V V V V V V V V V V V V V V V V V V V V V V V V V V V V V V V V V V V V V V V", "substrate_atoms": 130, "positions_from_the_learned_potential_A": [[6.22, 0.0, 7.1], [1.75, 1.01, 7.74], [4.47, 1.02, 7.74], [3.11, 3.38, 7.74], [0.0, 3.6, 7.82], [1.56, 2.7, 8.81], [3.11, 0.01, 8.81], [4.66, 2.7, 8.81], [3.11, 1.8, 9.8], [1.4, 4.41, 9.88], [4.82, 4.41, 9.89], [6.23, 1.98, 9.88], [0.0, 0.0, 11.07], [6.23, 3.6, 11.67], [1.72, 4.59, 12.82], [4.51, 4.59, 12.82], [0.0, 1.61, 12.82], [3.11, 1.8, 12.95], [4.67, 0.9, 13.91], [3.11, 3.6, 13.91], [1.56, 0.9, 13.91], [0.0, 0.0, 14.88], [4.51, 2.6, 15.0], [1.72, 2.6, 15.0], [3.11, 0.19, 15.0], [0.0, 3.6, 16.14], [3.11, 1.8, 16.79], [4.83, 2.79, 17.92], [1.39, 2.79, 17.92], [0.0, 5.21, 17.92], [3.11, 5.39, 18.05], [4.67, 4.49, 19.01], [0.0, 1.8, 19.01], [1.56, 4.49, 19.01], [0.0, 3.6, 19.98], [1.39, 0.8, 20.11], [4.83, 0.8, 20.11], [3.11, 3.78, 20.11], [3.11, 1.8, 21.24], [0.0, 0.0, 21.89], [1.72, 0.99, 23.03], [4.51, 0.99, 23.03], [3.11, 3.41, 23.03], [6.23, 3.6, 23.15], [1.56, 2.7, 24.12], [3.11, 0.0, 24.12], [4.67, 2.7, 24.12], [3.11, 1.8, 25.08], [1.39, 4.4, 25.21], [4.83, 4.4, 25.21], [6.23, 1.99, 25.21], [0.03, 0.02, 26.38], [6.2, 3.64, 27.0], [0.79, 5.03, 29.16], [4.39, 4.85, 28.03], [5.21, 2.49, 29.0], [1.65, 1.39, 27.47], [3.42, 1.87, 28.37], [2.57, 4.27, 28.72], [0.92, 1.67, 29.26], [0.43, 1.74, 31.25], [4.62, 2.95, 31.93], [1.86, 3.65, 31.84], [2.9, 0.83, 31.59], [5.14, 4.43, 30.08], [3.11, 5.4, 7.1], [4.86, 6.4, 7.74], [1.36, 6.41, 7.74], [0.0, 8.77, 7.74], [3.11, 8.99, 7.82], [4.68, 8.09, 8.81], [6.23, 5.4, 8.81], [1.55, 8.09, 8.81], [6.22, 7.2, 9.8], [4.52, 9.8, 9.88], [1.71, 9.8, 9.89], [3.11, 7.37, 9.88], [3.11, 5.4, 11.07], [3.11, 8.99, 11.67], [4.83, 9.98, 12.82], [1.39, 9.98, 12.82], [3.11, 7.0, 12.82], [6.23, 7.19, 12.95], [1.56, 6.29, 13.91], [0.0, 8.99, 13.91], [4.67, 6.29, 13.91], [3.11, 5.39, 14.88], [1.39, 8.0, 15.0], [4.83, 8.0, 15.0], [6.23, 5.58, 15.0], [3.11, 8.99, 16.14], [0.0, 7.19, 16.79], [1.72, 8.18, 17.92], [4.51, 8.18, 17.92], [3.11, 10.6, 17.92], [6.23, 10.79, 18.05], [1.56, 9.89, 19.01], [3.11, 7.19, 19.01], [4.67, 9.89, 19.01], [3.11, 8.99, 19.98], [4.51, 6.2, 20.11], [1.72, 6.2, 20.11], [6.23, 9.18, 20.11], [0.0, 7.19, 21.24], [3.11, 5.39, 21.89], [4.83, 6.39, 23.03], [1.39, 6.39, 23.03], [0.0, 8.8, 23.03], [3.11, 8.99, 23.15], [4.67, 8.09, 24.12], [0.0, 5.39, 24.12], [1.56, 8.09, 24.12], [0.0, 7.19, 25.08], [4.51, 9.79, 25.21], [1.72, 9.79, 25.21], [3.11, 7.38, 25.21], [3.11, 5.4, 26.14], [3.09, 8.95, 26.91], [4.38, 0.08, 28.06], [1.07, 9.05, 28.4], [2.5, 6.86, 27.83], [4.3, 8.66, 29.08], [0.87, 7.1, 28.96], [5.63, 10.26, 29.57], [4.53, 6.81, 28.57], [3.79, 5.67, 31.73], [0.83, 9.8, 31.2], [3.45, 8.81, 31.73], [6.15, 7.53, 31.4], [2.64, 9.99, 29.76], [1.9, 6.92, 43.3], [2.19, 5.45, 41.29], [1.9, 6.92, 39.12], [2.17, 5.46, 36.98], [1.86, 6.92, 34.77], [2.1, 5.22, 32.76], [3.6, 8.88, 43.3], [3.88, 7.41, 41.29], [3.6, 8.89, 39.12], [3.87, 7.44, 36.95], [3.59, 8.83, 34.9], [3.8, 7.24, 32.71], [4.17, 5.94, 43.3], [4.45, 4.47, 41.29], [4.16, 5.94, 39.12], [4.47, 4.48, 37.05], [4.17, 5.95, 34.96], [4.45, 4.48, 33.06], [5.87, 7.9, 43.3], [6.15, 6.43, 41.29], [5.86, 7.91, 39.12], [6.17, 6.46, 36.97], [5.86, 7.89, 34.72], [6.17, 6.35, 32.8], [1.34, 9.86, 43.3], [1.62, 8.39, 41.29], [1.33, 9.87, 39.12], [1.58, 8.4, 36.92], [1.27, 9.8, 34.69], [1.54, 8.3, 32.42], [3.04, 1.03, 43.3], [3.32, 10.35, 41.29], [3.03, 1.04, 39.12], [3.31, 10.34, 36.95], [3.02, 1.0, 34.93], [3.34, 10.31, 32.94], [5.3, 0.05, 43.3], [5.58, 9.37, 41.29], [5.3, 0.06, 39.12], [5.58, 9.39, 36.87], [5.31, 0.19, 34.51], [5.47, 9.25, 32.23], [0.77, 2.02, 43.3], [1.05, 0.55, 41.29], [0.77, 2.02, 39.12], [1.02, 0.51, 36.92], [0.82, 1.98, 34.81], [1.1, 0.45, 32.53], [2.47, 3.98, 43.3], [2.75, 2.51, 41.29], [2.47, 3.98, 39.12], [2.75, 2.48, 37.02], [2.48, 3.92, 34.94], [2.92, 2.4, 32.85], [4.73, 3.0, 43.3], [5.02, 1.53, 41.29], [4.73, 3.0, 39.12], [5.03, 1.49, 36.98], [4.77, 2.95, 35.05], [4.91, 1.07, 31.4], [0.2, 4.96, 43.3], [0.49, 3.49, 41.29], [0.2, 4.96, 39.12], [0.49, 3.47, 37.01], [0.24, 4.91, 34.9], [0.28, 3.09, 32.71]], "relaxed_positions_A": [[6.22, 0.0, 7.1], [1.75, 1.01, 7.74], [4.47, 1.02, 7.74], [3.11, 3.38, 7.74], [0.0, 3.6, 7.82], [1.56, 2.7, 8.81], [3.11, 0.01, 8.81], [4.66, 2.7, 8.81], [3.11, 1.8, 9.8], [1.4, 4.41, 9.88], [4.82, 4.41, 9.89], [6.23, 1.98, 9.88], [0.0, 0.0, 11.07], [6.23, 3.6, 11.67], [1.72, 4.59, 12.82], [4.51, 4.59, 12.82], [0.0, 1.61, 12.82], [3.11, 1.8, 12.95], [4.67, 0.9, 13.91], [3.11, 3.6, 13.91], [1.56, 0.9, 13.91], [0.0, 0.0, 14.88], [4.51, 2.6, 15.0], [1.72, 2.6, 15.0], [3.11, 0.19, 15.0], [0.0, 3.6, 16.14], [3.11, 1.8, 16.79], [4.83, 2.79, 17.92], [1.39, 2.79, 17.92], [0.0, 5.21, 17.92], [3.11, 5.39, 18.05], [4.67, 4.49, 19.01], [0.0, 1.8, 19.01], [1.56, 4.49, 19.01], [0.0, 3.6, 19.98], [1.39, 0.8, 20.11], [4.83, 0.8, 20.11], [3.11, 3.78, 20.11], [3.11, 1.8, 21.24], [0.0, 0.0, 21.89], [1.72, 0.99, 23.03], [4.51, 0.99, 23.03], [3.11, 3.41, 23.03], [6.23, 3.6, 23.15], [1.56, 2.7, 24.12], [3.11, 0.0, 24.12], [4.67, 2.7, 24.12], [3.11, 1.8, 25.08], [1.39, 4.4, 25.21], [4.83, 4.4, 25.21], [6.23, 1.99, 25.21], [0.03, -0.07, 26.43], [6.22, 3.64, 27.01], [0.51, 5.04, 28.93], [4.34, 4.71, 28.03], [3.71, 2.68, 30.51], [0.97, 1.58, 27.8], [2.58, 2.08, 28.95], [2.38, 4.59, 28.63], [0.17, 1.4, 29.61], [-0.32, 1.41, 31.57], [4.11, 2.26, 33.02], [1.32, 3.31, 31.96], [2.35, 0.52, 31.78], [5.06, 4.45, 30.14], [3.11, 5.4, 7.1], [4.86, 6.4, 7.74], [1.36, 6.41, 7.74], [0.0, 8.77, 7.74], [3.11, 8.99, 7.82], [4.68, 8.09, 8.81], [6.23, 5.4, 8.81], [1.55, 8.09, 8.81], [6.22, 7.2, 9.8], [4.52, 9.8, 9.88], [1.71, 9.8, 9.89], [3.11, 7.37, 9.88], [3.11, 5.4, 11.07], [3.11, 8.99, 11.67], [4.83, 9.98, 12.82], [1.39, 9.98, 12.82], [3.11, 7.0, 12.82], [6.23, 7.19, 12.95], [1.56, 6.29, 13.91], [0.0, 8.99, 13.91], [4.67, 6.29, 13.91], [3.11, 5.39, 14.88], [1.39, 8.0, 15.0], [4.83, 8.0, 15.0], [6.23, 5.58, 15.0], [3.11, 8.99, 16.14], [0.0, 7.19, 16.79], [1.72, 8.18, 17.92], [4.51, 8.18, 17.92], [3.11, 10.6, 17.92], [6.23, 10.79, 18.05], [1.56, 9.89, 19.01], [3.11, 7.19, 19.01], [4.67, 9.89, 19.01], [3.11, 8.99, 19.98], [4.51, 6.2, 20.11], [1.72, 6.2, 20.11], [6.23, 9.18, 20.11], [0.0, 7.19, 21.24], [3.11, 5.39, 21.89], [4.83, 6.39, 23.03], [1.39, 6.39, 23.03], [0.0, 8.8, 23.03], [3.11, 8.99, 23.15], [4.67, 8.09, 24.12], [0.0, 5.39, 24.12], [1.56, 8.09, 24.12], [0.0, 7.19, 25.08], [4.51, 9.79, 25.21], [1.72, 9.79, 25.21], [3.11, 7.38, 25.21], [3.14, 5.39, 26.09], [2.93, 8.91, 27.01], [3.36, 0.01, 28.48], [0.67, 9.0, 27.95], [2.35, 6.62, 27.92], [3.71, 8.46, 29.31], [0.46, 7.07, 28.46], [4.78, 10.12, 29.71], [4.28, 6.71, 28.66], [3.37, 5.49, 31.83], [-0.09, 9.48, 31.44], [2.4, 8.42, 31.87], [5.12, 7.42, 32.75], [1.74, 9.55, 29.88], [1.26, 6.42, 43.59], [1.54, 4.95, 41.57], [1.25, 6.42, 39.4], [1.54, 4.98, 37.24], [1.21, 6.45, 35.03], [1.45, 4.92, 32.93], [2.95, 8.38, 43.59], [3.24, 6.91, 41.57], [2.95, 8.38, 39.4], [3.21, 6.93, 37.2], [2.87, 8.42, 35.13], [3.12, 7.02, 32.95], [3.52, 5.44, 43.59], [3.8, 3.97, 41.57], [3.52, 5.44, 39.4], [3.82, 3.98, 37.26], [3.47, 5.47, 35.13], [3.71, 4.13, 33.02], [5.22, 7.4, 43.59], [5.5, 5.93, 41.57], [5.22, 7.4, 39.4], [5.49, 5.96, 37.22], [5.16, 7.45, 34.93], [5.47, 5.62, 33.07], [0.69, 9.36, 43.59], [0.97, 7.89, 41.57], [0.69, 9.36, 39.4], [0.92, 7.89, 37.2], [0.6, 9.39, 35.01], [0.78, 7.97, 32.77], [2.39, 0.53, 43.59], [2.67, 9.85, 41.57], [2.39, 0.54, 39.4], [2.65, 9.83, 37.26], [2.31, 0.52, 35.2], [2.63, 9.93, 33.03], [4.65, -0.45, 43.59], [4.94, 8.87, 41.57], [4.65, -0.44, 39.4], [4.92, 8.87, 37.23], [4.6, -0.36, 35.07], [4.83, 9.28, 32.91], [0.12, 1.51, 43.59], [0.41, 0.04, 41.57], [0.12, 1.52, 39.4], [0.39, 0.04, 37.24], [0.19, 1.54, 35.1], [0.39, 0.14, 32.84], [1.82, 3.47, 43.59], [2.1, 2.01, 41.57], [1.82, 3.48, 39.4], [2.12, 2.02, 37.27], [1.82, 3.51, 35.15], [2.2, 2.06, 33.05], [4.09, 2.49, 43.59], [4.37, 1.02, 41.57], [4.08, 2.5, 39.4], [4.38, 1.0, 37.2], [4.12, 2.45, 35.03], [4.12, 1.09, 31.13], [-0.44, 4.45, 43.59], [-0.16, 2.99, 41.57], [-0.45, 4.46, 39.4], [-0.18, 3.01, 37.21], [-0.46, 4.45, 35.13], [-0.25, 2.88, 32.95]], "largest_force_eV_per_A": 0.019}, "notes_on_the_results": {"warnings": ["The joined cell has rearranged, moving an atom of O in Ca₂Pt₃O₈ by 3.6 Å and an atom of V in V by 1.8 Å, and another search could end elsewhere.", "The crystals have begun to react or mix, and the values include that. These atoms have lost at least half of their shortest bonds to their own crystal, and are bonded to the other: 3 Pt of Ca₂Pt₃O₈ (from O to V) and 7 O of Ca₂Pt₃O₈ (from Pt to V).", "Alone, the slab of Ca₂Pt₃O₈ has rearranged, moving an atom of Ca by 1.4 Å. Its bare levels are that slab's, and the work is measured against it."]}, "run_times": ["structure search with the learned potential PET-MAD and D3 (196 atoms): 585 s on 16 vCPUs (AMD EPYC).", "r²SCAN+rVV10 potentials and edges of a bulk crystal in our DFT code (13 atoms): 8 s on 16 vCPUs (Intel Xeon).", "HSE06 band edges of a bulk crystal in our DFT code (13 atoms): 10 s on 16 vCPUs (AMD EPYC).", "r²SCAN+rVV10 relaxation of a slab in our DFT code, 5 runs (66 to 196 atoms): 108 to 3,809 s each on 16 vCPUs (AMD EPYC, Intel Xeon).", "r²SCAN+rVV10 single point of a slab in our DFT code (196 atoms): 495 s on 60 vCPUs (AMD EPYC).", "r²SCAN+rVV10 single point of a slab in our DFT code, 2 runs (66 to 130 atoms): 115 to 248 s each on 16 vCPUs (AMD EPYC, Intel Xeon)."]}